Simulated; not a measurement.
{"property": "how strain changes a point defect's energies", "host": "wurtzite GaN", "formula": "GaN", "defect": "Sb on a site of Ga", "symbol": "Sb_Ga", "method": "Plane-wave PAW DFT, in a supercell of 300 sites with one k-point at Γ, Gaussian smearing of 0.01 eV and no symmetry, at 0 K and without vibrations, dispersion or spin–orbit coupling. Each charge starts from its own lowest site, structure and spin, which a search of many sites, rebonded shapes and random moves had found in r²SCAN and HSE06, without strain. HSE06 relaxed the atoms to 0.005 eV/Å without strain, and to 0.01 at each strain of the series. DD-r²SCAN, r²SCAN and HSEsol each moved the atoms again, without strain. Each method has its own lattice and elastic constants, and its cutoff's middle is 510 eV in HSE06, 570 eV in DD-r²SCAN, 570 eV in r²SCAN and 570 eV in HSEsol. DD-r²SCAN is a dielectric-dependent global hybrid on r²SCAN, whose 18.4% of exact exchange is the inverse of r²SCAN's optical permittivity. G₀W₀ gives only the slope of the host's gap, on r²SCAN's orbitals and lattice and among 6×6×2 k-points, and warned that its gap or screening isn't converged. Each relaxed cell was searched for lower electronic states, with an open shell's net spin held. A strained one starts from the unstrained structure and magnetic order, so another form may come lower under strain. Dipoles come from the stress less the perfect supercell's, averaged over the defect's own symmetry. Charged formation energies have Kumagai and Oba's correction, with r²SCAN's static permittivity and its slope in the strain. Their dipoles take the band edge's own slope, in place of the program's estimated offset.", "known_error": "Against measurements, and as a share of their mean size, HSE06 missed the volumes of 12 dopants in Si, Ge, GaAs and diamond by 20% on average, the pressure shifts of 16 levels in Si, Ge, GaAs and InP by 19%, and the traceless dipoles of 6 defects in Si and diamond by 26%, with every clear sign right. Most of those levels' shifts are largely the band's own. No other host was checked, and so no oxide or nitride.", "definitions": "Strain and stress are positive in tension. The conventional cell's a lies along x and its b in the plane of x and y, and tensors are listed as xx, yy, zz, yz, xz and xy. The elastic dipole is minus the formation energy's slope in the strain, with the atoms' chemical potentials fixed. The relaxation volume is that energy's slope in the pressure, where 1 Å³ is 6.24 meV/GPa. It's the crystal's change of volume at a fixed number of sites. An atom's listed neighbours are only its nearest, and may leave out bonds that are over about a tenth longer. A charged defect's values depend on where its electrons go, and have the Fermi level tied to the valence band's top unless they name the conduction band. Where a strain splits either edge, dipoles and slopes take its mean, while the series takes the highest valence state and the lowest conduction one. Under biaxial strain the crystal is a film on the named plane with a free face, and under uniaxial stress a bar along the named direction with free sides, both by linear elasticity. Planes or directions that are alike in HSE06 are listed apart where another method tells them apart. They may be alike only by chance. Otherwise that method's state has less symmetry, or a slight distortion was averaged away in HSE06, and then which of them is singled out is arbitrary. The values hold only for the printed form and its copies under the host's symmetry. Any form on an unlike site or along an unlike bond (basal instead of along c, or the reverse) wasn't strained, though it can lie close in energy and have slopes of the other sign.", "notes": ["r²SCAN has no value for the charge 0, since an atom moved 0.70 Å from HSE06's structure."], "host_crystal": {"space_group": "P6_3mc", "a_b_c_Å": {"HSE06": [3.185, 3.185, 5.178], "DD-r²SCAN": [3.171, 3.171, 5.157], "r²SCAN": [3.184, 3.184, 5.184], "HSEsol": [3.162, 3.162, 5.143]}, "volume_per_atom_Å3": {"HSE06": 11.37, "DD-r²SCAN": 11.23, "r²SCAN": 11.38, "HSEsol": 11.13}, "bulk_modulus_GPa": {"HSE06": 199, "DD-r²SCAN": 209, "r²SCAN": 196, "HSEsol": 210}, "elastic_constants_in_HSE06_GPa": {"C11": 368, "C12": 134, "C13": 96, "C33": 402, "C44": 101, "C66": 117}, "band_gap_eV": {"HSE06": 3.22, "DD-r²SCAN": 3.81, "r²SCAN": 2.37, "HSEsol": 3.33}, "gap_under_pressure_meV_per_GPa": {"HSE06": 38.6, "DD-r²SCAN": 37.6, "r²SCAN": 35.7, "HSEsol": 36.7, "G₀W₀": 46.2}, "dipole_to_add_per_unit_charge_for_the_conduction_band_in_HSE06_eV": [5.9, 5.9, 11.2, 0.0, 0.0, 0.0]}, "states": [{"charge": 2, "net_spin_μB": 0, "structure_in_HSE06": {"point_group_within_0.1_Å": "3m", "in_words": "One Sb has 4 N at 1.98 to 1.99 Å, and lies on a site of Ga, which in the perfect crystal has 4 neighbours at a mean 1.95 Å.", "nearest_atoms_Å": ["Sb 0.00 0.00 0.00", "N 1.62 -0.94 -0.64", "N -1.62 -0.94 -0.64", "N 0.00 1.87 -0.64", "N 0.00 0.00 1.99"]}, "Bader_charges_and_volumes_in_HSE06": "Sb +2.42 e and 12.5 Å³; the perfect host's Ga +1.69 e and 9.1 Å³; the perfect host's N -1.69 e and 13.7 Å³", "elastic_dipole_eV": {"HSE06": [11.2, 11.2, 4.8, 0.0, 0.0, 0.0], "DD-r²SCAN": [11.8, 11.8, 5.2, 0.0, 0.0, 0.0], "r²SCAN": [12.3, 12.3, 5.6, 0.0, 0.0, 0.0], "HSEsol": [11.8, 11.8, 5.0, 0.0, 0.0, 0.0]}, "relaxation_volume_Å3": {"HSE06": 7.3, "DD-r²SCAN": 7.4, "r²SCAN": 8.2, "HSEsol": 7.2}, "relaxation_volume_with_the_Fermi_level_at_the_conduction_band_Å3": {"HSE06": 19.7, "DD-r²SCAN": 19.4, "r²SCAN": 19.6, "HSEsol": 19.0}, "slopes_of_the_formation_energy": {"meV_per_%_of_biaxial_strain": {"(0 0 1)": {"HSE06": -201, "DD-r²SCAN": -211, "r²SCAN": -220, "HSEsol": -210}}, "meV_per_%_of_strain_under_uniaxial_stress": {"[1 0 0]": {"HSE06": -68, "DD-r²SCAN": -71, "r²SCAN": -74, "HSEsol": -70}}}}, {"charge": 1, "net_spin_μB": 1, "structure_in_HSE06": {"point_group_within_0.04_Å": "3m", "in_words": "One Sb has 4 N at 2.06 to 2.08 Å, and lies on a site of Ga, which in the perfect crystal has 4 neighbours at a mean 1.95 Å. The largest moments, in μB, are 0.18 on Sb, 0.14 on N, 0.11 on N and 0.11 on N.", "nearest_atoms_Å": ["Sb 0.00 0.00 0.00", "N 0.00 -1.94 -0.69", "N 1.68 0.97 -0.69", "N -1.68 0.97 -0.69", "N 0.00 0.00 2.08"]}, "Bader_charges_and_volumes_in_HSE06": "Sb +2.05 e and 14.5 Å³", "elastic_dipole_eV": {"HSE06": [12.9, 12.9, 11.6, 0.0, 0.0, 0.0], "DD-r²SCAN": [14.3, 10.2, 11.9, -1.8, 0.0, 0.0], "r²SCAN": [14.8, 14.8, 13.4, 0.0, 0.0, 0.0], "HSEsol": [13.2, 13.2, 11.9, 0.0, 0.0, 0.0]}, "relaxation_volume_Å3": {"HSE06": 10.0, "DD-r²SCAN": 9.3, "r²SCAN": 11.7, "HSEsol": 9.7}, "relaxation_volume_with_the_Fermi_level_at_the_conduction_band_Å3": {"HSE06": 16.2, "DD-r²SCAN": 15.3, "r²SCAN": 17.4, "HSEsol": 15.6}, "slopes_of_the_formation_energy": {"meV_per_%_of_biaxial_strain": {"(0 0 1)": {"HSE06": -203, "DD-r²SCAN": -188, "r²SCAN": -233, "HSEsol": -205}}, "meV_per_%_of_strain_under_uniaxial_stress": {"[1 0 0]": {"HSE06": -69, "DD-r²SCAN": -90, "r²SCAN": -79, "HSEsol": -69}, "[1 1 0], [0 1 0]": {"HSE06": -69, "DD-r²SCAN": -50, "r²SCAN": -79, "HSEsol": -69}}}}, {"charge": 0, "net_spin_μB": 0, "structure_in_HSE06": {"point_group_within_0.1_Å": "3m", "in_words": "One Sb has 3 N at 2.08 Å, and lies on a site of Ga, which in the perfect crystal has 4 neighbours at a mean 1.95 Å. The host's other largest moves are N by 0.82 Å.", "nearest_atoms_Å": ["Sb 0.00 0.00 0.00", "N 0.00 -1.90 -0.84", "N 1.65 0.95 -0.84", "N -1.65 0.95 -0.84", "N 0.00 0.00 2.68"]}, "Bader_charges_and_volumes_in_HSE06": "Sb +1.60 e and 17.3 Å³", "elastic_dipole_eV": {"HSE06": [11.1, 11.1, 19.9, 0.0, 0.0, 0.0], "DD-r²SCAN": [11.6, 11.6, 21.0, 0.0, 0.0, 0.0], "HSEsol": [11.4, 11.4, 20.2, 0.0, 0.0, 0.0]}, "relaxation_volume_Å3": {"HSE06": 11.3, "DD-r²SCAN": 11.3, "HSEsol": 11.0}, "slopes_of_the_formation_energy": {"meV_per_%_of_biaxial_strain": {"(0 0 1)": {"HSE06": -127, "DD-r²SCAN": -131, "HSEsol": -128}}, "meV_per_%_of_strain_under_uniaxial_stress": {"[1 0 0]": {"HSE06": -43, "DD-r²SCAN": -44, "HSEsol": -43}}}}], "levels": [{"transition": "(+2/+1)", "above_the_valence_band_eV": {"HSE06": 2.53, "DD-r²SCAN": 2.81, "r²SCAN": 1.77, "HSEsol": 2.57}, "growth_of_its_distance_from_the_valence_band_meV_per_GPa": {"HSE06": 17, "DD-r²SCAN": 12, "r²SCAN": 22, "HSEsol": 16}, "growth_of_its_distance_from_the_conduction_band_meV_per_GPa": {"HSE06": 22, "DD-r²SCAN": 25, "r²SCAN": 14, "HSEsol": 21}}, {"transition": "(+1/0)", "above_the_valence_band_eV": {"HSE06": 2.75, "DD-r²SCAN": 3.02, "HSEsol": 2.76}, "growth_of_its_distance_from_the_valence_band_meV_per_GPa": {"HSE06": 8, "DD-r²SCAN": 13, "HSEsol": 8}, "growth_of_its_distance_from_the_conduction_band_meV_per_GPa": {"HSE06": 31, "DD-r²SCAN": 25, "HSEsol": 29}}], "agreement_of_the_methods": "Each of the defect's volumes and slopes has 3 to 4 methods. Of the 16 that aren't close to zero, they agree on every sign, and their range is a median 15% of the largest size. They agree on the order of the charges' volumes.", "series_in_HSE06": {"hydrostatic_pressure": {"volume_change_%": [-1.5, 0.0, 1.5], "pressure_GPa": [3.09, 0.0, -2.88], "band_gap_eV": [3.341, 3.225, 3.11], "charge_+2": {"change_in_formation_energy_meV": [138, 0, -133], "the_same_at_the_conduction_band_meV": [370, 0, -363], "mean_distance_from_Sb_to_its_4_nearest_N_Å": [1.974, 1.981, 1.988]}, "charge_+1": {"change_in_formation_energy_meV": [188, 0, -183], "the_same_at_the_conduction_band_meV": [304, 0, -298], "mean_distance_from_Sb_to_its_4_nearest_N_Å": [2.063, 2.068, 2.069]}, "charge_0": {"change_in_formation_energy_meV": [213, 0, -209], "mean_distance_from_Sb_to_its_3_nearest_N_Å": [2.073, 2.081, 2.089]}, "(+2/+1)_above_the_valence_band_eV": [2.582, 2.532, 2.483], "(+1/0)_above_the_valence_band_eV": [2.779, 2.753, 2.727]}, "biaxial_strain_on_(0 0 1)": {"strain_%": [-2.0, -1.0, 0.0, 1.0, 2.0], "stress_GPa": [-9.77, -4.71, 0.0, 4.37, 8.4], "volume_change_per_unit_strain": 1.52, "band_gap_eV": [3.321, 3.282, 3.225, 3.094, 2.944], "rise_of_the_valence_top_beyond_its_mean_slope_meV": [15, 4, 0, 62, 137], "charge_+2": {"change_in_formation_energy_meV": [432, 209, 0, -78, -128], "the_same_at_the_conduction_band_meV": [624, 323, 0, -340, -689], "mean_distance_from_Sb_to_its_4_nearest_N_Å": [1.967, 1.974, 1.981, 1.988, 1.996]}, "charge_+1": {"change_in_formation_energy_meV": [367, 191, 0, -151, -306], "the_same_at_the_conduction_band_meV": [463, 248, 0, -282, -586], "mean_distance_from_Sb_to_its_4_nearest_N_Å": [2.061, 2.065, 2.068, 2.073, 2.084]}, "charge_0": {"change_in_formation_energy_meV": [244, 124, 0, -130, -267], "mean_distance_from_Sb_to_its_3_nearest_N_Å": [2.056, 2.068, 2.081, 2.095, 2.11]}, "(+2/+1)_above_the_valence_band_eV": [2.467, 2.515, 2.532, 2.459, 2.354], "(+1/0)_above_the_valence_band_eV": [2.631, 2.687, 2.753, 2.774, 2.792]}, "uniaxial_stress_along_[1 0 0]": {"strain_%": [-1.0, 0.0, 1.0], "stress_GPa": [-3.15, 0.0, 3.02], "volume_change_per_unit_strain": 0.52, "band_gap_eV": [3.206, 3.225, 3.166], "rise_of_the_valence_top_beyond_its_mean_slope_meV": [39, 0, 36], "charge_+2": {"change_in_formation_energy_meV": [145, 0, 2], "the_same_at_the_conduction_band_meV": [107, 0, -116], "mean_distance_from_Sb_to_its_4_nearest_N_Å": [1.979, 1.981, 1.984]}, "charge_+1": {"change_in_formation_energy_meV": [100, 0, -44], "the_same_at_the_conduction_band_meV": [81, 0, -103], "mean_distance_from_Sb_to_its_4_nearest_N_Å": [2.068, 2.068, 2.074]}, "charge_0": {"change_in_formation_energy_meV": [41, 0, -46], "mean_distance_from_Sb_to_its_3_nearest_N_Å": [2.076, 2.081, 2.086]}, "(+2/+1)_above_the_valence_band_eV": [2.487, 2.532, 2.486], "(+1/0)_above_the_valence_band_eV": [2.695, 2.753, 2.752]}}, "run_times": ["HSE06 relaxation and search for lower states of the perfect supercell, in the DFT code (300 atoms): 44 s on one H100.", "HSE06 relaxation and search for lower states, in the DFT code, 3 runs (300 atoms): 44 to 55 s each on one H200.", "HSE06 relaxations and searches for lower states under strain of the perfect supercell, in the DFT code, 3 runs (300 atoms): 83 to 145 s each on one H200.", "HSE06 relaxations and searches for lower states under strain, in the DFT code, 3 runs (300 atoms): 297 to 318 s each on one H200.", "DD-r²SCAN relaxation and search for lower states of the perfect supercell, in the DFT code (300 atoms): 58 s on one H200.", "DD-r²SCAN relaxation and search for lower states, in the DFT code, 3 runs (300 atoms): 63 to 103 s each on one H200.", "r²SCAN relaxation and search for lower states of the perfect supercell, in the DFT code (300 atoms): 103 s on 32 vCPUs (AMD EPYC).", "r²SCAN relaxation and search for lower states, in the DFT code, 3 runs (300 atoms): 108 to 501 s each on 32 vCPUs (AMD EPYC, Intel Xeon).", "HSEsol relaxation and search for lower states of the perfect supercell, in the DFT code (300 atoms): 53 s on one H200.", "HSEsol relaxation and search for lower states, in the DFT code, 3 runs (300 atoms): 56 to 68 s each on one H200."]}